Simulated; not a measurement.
{"reaction": "TiHCpCl2 + H2 → TiH2CpCl + HCl", "what": "Hydrogenolysis in the gas: one H of H2 takes the place of Cl on Ti, and that leaves with the other.", "abbreviations": {"Cp": "cyclopentadienyl, C5H5"}, "about": "One reaction of two uncharged molecules in the gas. The first is a precursor for atomic layer or chemical vapour deposition, a fragment of one or the product of its earlier exchanges, and the other a co-reactant, etchant, by-product or radical that it may meet. Such reactions run where doses overlap, and are only analogues of those on a surface. The reaction was listed by rule, so the same pair may react faster in another way, and its molecules may never have been made. Each is taken as a monomer, though some, such as BH3 and many of Al's, dimerise. Formulas show which atoms are joined, and no multiple bonds.", "method": {"program": "PySCF 2.15.1, in Gaussian basis sets with density fitting. Elements beyond Kr have scalar-relativistic core potentials, and lighter ones no relativity.", "search": "The learned potential OrbMol-v2 searched each molecule's shapes, conformers and spins. It sought the path from random guesses with the bonds half made, and by drawing the free molecules together, and followed each saddle down on both sides. Isomers of one complex are taken to interconvert freely.", "structures": "The lowest few forms of each molecule and the lowest path's saddles were relaxed in ωB97X-D3(BJ), in def2-TZVP with def2-SVP on C and H. So were that path's intermediates, and the reactants' complex and the deepest one where the potential binds them by over 34 kJ/mol, in one whole spin. That functional also gave the harmonic vibrations (by finite differences), the dipoles, the Mayer bond orders and the Hirshfeld charges, whose free atoms are spherical, spin-restricted Hartree–Fock ones.", "energies": "Single points on those structures in def2-TZVPD, with no counterpoise correction. ωB97M-V is the main method, and each molecule has the spin that is lowest in it. Open shells are unrestricted, and so is a singlet saddle, pair's complex or molecule with a partly filled d shell, where ωB97X-D3(BJ) finds that lower. Those states were tested for stability only in that functional, from which the others start. The d⁰ molecules of Cr, Ru and Os were tested too, unless a doubt says otherwise, but are taken as open shells only where all four functionals prefer that by 8 kJ/mol or more, since exact exchange favours it. Other singlet molecules are restricted and untested. r²SCAN has no exact exchange, and usually puts barriers too low. Spin–orbit coupling is left out, but for the levels of free O, OH and halogen atoms, which are from separate first-order PBE0 runs in our DFT code.", "CCSD(T)": "On restricted Hartree–Fock orbitals with a frozen core, in def2-TZVPP, plus MP2's change on going to def2-QZVPP. It isn't extrapolated to a complete basis. Transition metals' outer s and p shells, and the d shells of Ga to Br and In to I, are correlated in these valence bases with no counterpoise correction, which overbinds their saddles and complexes (by up to 26 kJ/mol, or 39%, in a few tests in MP2).", "thermal_terms": "Ideal gases at 1 bar, of rigid rotors with unscaled harmonic vibrations, each in one conformer. The entropy of modes under about 100 cm⁻¹ is damped by Grimme's formula. All the methods share these terms.", "rates": "Transition-state theory from the free reactants over each saddle, with Eckart's tunnelling. That is in series with their meeting, as hard spheres 5 Å across, and with the products' parting, by detailed balance with such a meeting (or for a single product, with its falling apart at kT/h). They're forward rates, in the limit of high pressure, with any complex in a steady state. An error of 10 kJ/mol changes one eightfold at 300 °C. The shared entropies' error can be tenfold too, and isn't in the spread."}, "known_errors": ["Against measurements on small molecules, ωB97M-V missed three of our five marks. Its reaction enthalpies are off by 7 kJ/mol on average (8%) in 27 cases with no transition metal, which passed, and by 20 (24%) in 14 with one, which missed. Its 16 rates of abstraction are off threefold on average, which passed. Its 12 other rates are off twentyfold, and their changes between like cases by 106%, which missed. The worst are its only two of transition metals: Ti(NMe2)4 with NH3 is ten million times too slow, for no known reason, and Fe(CO)4 with H2, which changes spin, 20,000 times too fast. Its 20 activation energies are off by 7 kJ/mol (42%), which missed. In that order CCSD(T), which lacks that Ti case, is off by 6%, 16%, elevenfold, eightfold and 21%. Four more cases have no calculated rate. Nearly all the rates are of silanes and germanes, and none is of Mo, W, Ru, Rh or Ir, nor of an exchange between centres, a silylation, an addition to an oxo or a transfer of O.", "In 47 random cases with a rate, most of them small, a separate search from other random starts gave one over ten times higher in 1 (2%), by 300,000 times, and over ten times lower in 2.", "DFT refines only the potential's lowest saddle for a stage, unless that fails. "], "molecules": {"TiHCpCl2": {"spin": "singlet", "reacting_bonds": ["Ti–Cl 2.21 Å, order 1.11"], "dipole_D": 4.17, "symmetry_number": 1}, "H2": {"spin": "singlet", "reacting_bonds": ["H–H 0.76 Å, order 1.00"], "dipole_D": 0.0, "symmetry_number": 2}, "TiH2CpCl": {"spin": "singlet", "reacting_bonds": ["Ti–H 1.68 Å, order 0.94"], "dipole_D": 3.48, "symmetry_number": 1}, "HCl": {"spin": "singlet", "reacting_bonds": ["H–Cl 1.28 Å, order 0.99"], "dipole_D": 1.26, "symmetry_number": 1}}, "reaction_enthalpy_at_298_K_kJ_mol": {"ωB97M-V": 173.7, "PW6B95-D3(BJ)": 184.4, "PBE0-D3(BJ)": 181.1, "r²SCAN-D4": 194.0, "CCSD(T)": 184.6, "range": "20.3 kJ/mol, 11% of their mean size", "signs": "agree"}, "of_which_zero_point_kJ_mol": 2.1, "reaction_entropy_at_298_K_J_mol_K": 31.0, "ωB97M-V_reaction_free_energy_at_1_bar_kJ_mol": {"100 °C": 162.1, "200 °C": 159.1, "300 °C": 156.2, "400 °C": 153.5}, "paths": [{"whole_spin": "singlet", "tries": 144, "path": "The lowest found. A lower one may exist.", "stages": [{"saddle_between": "the reactants' complex and the products' complex, by descents on the potential, whose saddle is like this one", "imaginary_mode_cm-1": "79i", "enthalpy_over_the_free_reactants_at_298_K_kJ_mol": {"ωB97M-V": 161.9, "PW6B95-D3(BJ)": 169.5, "PBE0-D3(BJ)": 162.9, "r²SCAN-D4": 176.0, "CCSD(T)": 171.4, "range": "14.1 kJ/mol, 8% of their mean size", "signs": "agree"}, "of_which_zero_point_kJ_mol": 7.0, "entropy_at_298_K_J_mol_K": -103.2, "parting": ["Ti–Cl 3.49 Å, order 0.11", "H–H 1.63 Å, order 0.08"], "forming": ["Ti–H 1.72 Å, order 0.85", "H–Cl 1.31 Å, order 0.88"], "charge_on_the_first_reactants_atoms_e": 0.03, "structure_Å": "Ti 0.00 0.00 0.00; C 0.71 1.20 1.91; H 1.66 0.96 2.38; C 0.52 2.12 0.86; H 1.30 2.73 0.39; C -0.84 2.08 0.47; H -1.30 2.64 -0.34; C -1.49 1.12 1.29; H -2.54 0.83 1.22; C -0.53 0.58 2.19; H -0.72 -0.18 2.95; Cl -1.21 -0.65 -1.72; Cl 1.62 1.85 -2.48; H 0.09 -1.38 0.94; H 1.90 0.93 -1.59; H 1.69 -0.05 -0.31"}]}], "rates": {"°C": [100, 200, 300, 400], "log10_rate_constant_cm3_per_molecule_and_s": {"ωB97M-V": [-34.5, -29.6, -26.4, -24.2], "PW6B95-D3(BJ)": [-35.6, -30.5, -27.1, -24.8], "PBE0-D3(BJ)": [-34.7, -29.8, -26.5, -24.3], "r²SCAN-D4": [-36.5, -31.2, -27.7, -25.3], "CCSD(T)": [-35.9, -30.7, -27.3, -24.9], "range": [2.0, 1.6, 1.3, 1.1]}, "ωB97M-V_log10_chance_per_collision": [-25.7, -20.9, -17.7, -15.5], "ωB97M-V_limited_at_300_°C_by": "a saddle", "ωB97M-V_tunnelling_factor_at_the_highest_saddle": [1.0, 1.0, 1.0, 1.0]}, "run_times": ["search over shapes, conformers and spins, with the learned potential OrbMol-v2, 4 runs (2 to 14 atoms): 10 to 65 s each on 4 vCPUs (AMD EPYC, Intel Xeon).", "ωB97X-D3(BJ) relaxations and vibrations, and single points in four functionals, in PySCF, 2 runs (14 atoms): 655 to 995 s each on 8 vCPUs (AMD EPYC).", "ωB97X-D3(BJ) relaxations and vibrations, and single points in four functionals, in PySCF, 2 runs (2 atoms): 8 s each on 4 vCPUs (AMD EPYC).", "search for a reaction's path, with the learned potential OrbMol-v2, 2 runs (16 atoms): 420 to 460 s each on 16 vCPUs (AMD EPYC).", "ωB97X-D3(BJ) saddle search and vibrations, and single points in four functionals, in PySCF (16 atoms): 2,151 s on 8 vCPUs (AMD EPYC).", "CCSD(T) in a triple-zeta basis, and MP2 in that and a quadruple-zeta one, in PySCF (16 atoms): 3,163 s on 32 vCPUs (Intel Xeon).", "CCSD(T) in a triple-zeta basis, and MP2 in that and a quadruple-zeta one, in PySCF, 2 runs (14 atoms): 2,395 to 2,953 s each on 16 vCPUs (AMD EPYC, Intel Xeon).", "CCSD(T) in a triple-zeta basis, and MP2 in that and a quadruple-zeta one, in PySCF, 2 runs (2 atoms): 4 s each on 4 vCPUs (AMD EPYC)."]}